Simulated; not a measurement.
{"material": "I4/mmm WSi₂(110) on P6₃mc MgTe(10-10)", "family": "metals on semiconductors and insulators", "design": {"substrate": "MgTe", "film": "WSi2", "fit": 1}, "method": "One abrupt interface between two stoichiometric slabs in vacuum, at 0 K, with the film strained to the substrate. Indices are on the axes of each space group's standard setting. Each crystal was relaxed beforehand in r²SCAN+rVV10 in VASP. The learned potential PET-MAD ranked its faces and endings, and with D3 chose the arrangement, and but for magnetic metals and some other magnets set the film's thinning and inner displacements and each slab's far face, which DFT holds as they are. r²SCAN+rVV10 in our DFT code (PAW, 480 eV, dipole correction) relaxed up to 6 Å on each side of the interface, and the same atoms of each slab alone, for up to three pairs of endings. The values are those of the pair with the highest work of separation less the cost of its two cuts, which is the potential's less what the bare slabs gain in DFT. Band edges are those of the unstrained bulk crystals in HSE06, plus any spin–orbit shift from r²SCAN in VASP, lined up by the atoms' potentials in each slab's middle, and followed to the interface along any field there.", "check_against_measurements": {"summary": "The barriers were compared with published measurements on 249 pairs, whatever face was measured and with a pair's two barriers related by its measured gap, and were 0.45 eV off for electrons and 0.53 for holes (root mean square), with the largest misses on wide gaps. Their differences between two substrates under one metal beat predicting none, though for electrons only narrowly without the gaps of over 5 eV, but those between two metals on one substrate didn't: they were 0.44 eV off against 0.38, though 70% of those measured at 0.2 eV or more had the right sign. The works were compared with those of 62 pairs, mostly from liquid drops on ceramics or glass and then raised by 28% (the median by which the solid metals' calculated surface energies exceed their liquids' measured surface tensions), and were 0.76 J/m² too high on average, most of all on nitrides, SiC and diamond, and their differences were worse than predicting none (1.04 against 0.54 J/m²). The dipole is unchecked. Where two metals' barriers were calculated to differ by 0.65 eV or more, the measured difference was typically a third of that, so a ranking of metals is the calculation's, and may not hold in real contacts. The 25 electron barriers that were calculated at 0.6 eV or less, with 1.5 eV or more for holes, were 0.5 eV too low on average. About a fifth of the library was added after this comparison: most of its magnets, ordered alloys and semimetals, every crystal of over 24 atoms, and those with Pr, Nd or a noble gas. Eleven electron barriers with those metals, seven of them Cr's, were then 0.77 eV off, or 0.43 without Cr on BN, which was 2.2 eV too low. Three more were stopped unfinished.", "properties": {"electron barrier": {"bar": "missed, with an error in a change of substrate of 0.63 eV, against a bar of 0.40 and 1.31 for predicting no change", "least_change_taken_as_resolved": "0.65 eV"}, "hole barrier": {"bar": "missed, with an error in a change of substrate of 0.80 eV, against a bar of 0.40 and 1.71 for predicting no change", "least_change_taken_as_resolved": "0.8 eV"}}, "failed": {"a barrier's change between two metals on one substrate": "an error of 0.44 eV, against a bar of 0.40 and 0.38 for predicting no change", "work of separation": "an error in a change of 1.04 J/m², against a bar of 0.45 and 0.54 for predicting no change"}}, "known_limit": "Against measurements of liquid metals on crystals with a gap, this method's works of separation did worse than predicting no change. They are those of ideal, clean faces, and can be many times the measured ones, above all on diamond, SiC and nitrides.", "warnings": ["Nothing tests how far the two crystals would react in time, or whether this interface could be grown. Other faces, endings or oxygen contents can give very different values."], "substrate": {"formula": "MgTe", "space_group": "P6_3mc", "lattice_lengths_A": [4.554, 4.554, 7.436], "face": "(10-10)", "cells_in_the_ending": 1, "outer_planes_before_relaxing": "MgTe, MgTe at 1.3 Å", "on_the_relaxed_bare_face": "each element's outermost atom lies at a depth of 0.0 Å for Te and 0.9 Å for Mg", "hse06_gap_eV": 3.11, "r2scan_rvv10_gap_without_spin_orbit_coupling_eV": 3.15, "spin_orbit_coupling_included": true, "bare_ionisation_energy_eV": 6.28, "bare_electron_affinity_eV": 3.16}, "film": {"formula": "WSi2", "space_group": "I4/mmm", "lattice_lengths_A": [3.204, 3.204, 7.795], "face": "(110)", "cells_in_the_ending": 1, "outer_planes_before_relaxing": "WSi₂, WSi₂ at 2.3 Å", "on_the_relaxed_bare_face": "each element's outermost atom lies at a depth of 0.0 Å for Si and 0.1 Å for W", "note": "The lattice lengths are the unstrained crystal's, and the bare levels the strained film's.", "bare_work_function_eV": 4.27}, "fit": "2 cells of WSi₂(110) on 1 of MgTe(10-10), with [1-10] along [1-210], in 33.9 Å² and 56 atoms; the film is strained by +0.5% and −4.6% in the plane and +1.2% along its normal", "values": {"electron_barrier_eV": 1.4, "hole_barrier_eV": 1.72, "work_of_separation_J_per_m2": 1.08, "shortest_distance_across_A": 2.74, "interface_dipole_eV": -0.29}, "standard_errors": {}, "definitions": {"electron_barrier_eV": "The substrate's conduction edge less the Fermi level.", "hole_barrier_eV": "The Fermi level less the substrate's valence edge.", "work_of_separation_J_per_m2": "The energy to part the interface into two relaxed slabs, with the film still strained.", "shortest_distance_across_A": "The shortest distance between an atom of the substrate and one of the film.", "interface_dipole_eV": "How far joining raises the film's levels against the substrate's, from where a common vacuum level puts them."}, "search": ["the learned potential PET-MAD, with D3's dispersion, relaxed 32 placings, and has a work of separation of 1.44 J/m² for this one", "MgTe ends, before relaxing and in one cell of its face, in MgTe, MgTe at 1.3 Å", "WSi₂ ends, before relaxing and in one cell of its face, in WSi₂, WSi₂ at 2.3 Å"], "other_endings": [], "bonding": "shortest distance across 2.74 Å (Si–Mg, the film's atom first); contacts within 1.17 times their covalent radii and 0.7 Å of both atoms' shortest: Si–Mg 3.0 per nm² at 2.74 Å, W–Te 3.0 per nm² at 2.86 Å, W–Mg 3.0 per nm² at 3.44 Å", "structure": {"cell_A": [[4.554, 0.0, 0.0], [0.0, 7.436, 0.0], [0.0, 0.0, 44.8]], "symbols": "Mg Te Mg Te Mg Te Mg Te Mg Te Mg Te Mg Te Mg Te Mg Te Mg Te W Si Si W Si Si W Si Si W Si Si W Si Si W Si Si W Si Si W Si Si W Si Si W Si Si W Si Si W Si Si", "substrate_atoms": 20, "positions_from_the_learned_potential_A": [[0.0, 6.94, 7.59], [4.55, 4.42, 6.73], [2.28, 3.75, 8.15], [2.28, 0.88, 8.29], [2.28, 7.42, 10.95], [2.28, 4.64, 10.86], [0.0, 3.74, 12.2], [0.0, 0.95, 12.2], [4.55, 0.02, 14.83], [4.55, 4.66, 14.83], [2.28, 3.74, 16.15], [2.28, 0.95, 16.15], [2.28, 0.02, 18.78], [2.28, 4.66, 18.78], [0.0, 3.76, 20.12], [4.55, 0.97, 20.05], [4.52, 7.42, 22.65], [0.01, 4.65, 22.77], [2.29, 3.75, 24.11], [2.25, 0.92, 23.9], [2.21, 4.12, 37.88], [2.21, 1.6, 38.06], [2.2, 6.65, 38.07], [2.2, 0.4, 35.66], [2.2, 5.36, 35.73], [2.2, 2.88, 35.73], [2.2, 4.12, 33.43], [2.2, 1.64, 33.43], [2.2, 6.61, 33.43], [2.2, 0.4, 31.16], [2.2, 5.36, 31.17], [2.2, 2.89, 31.17], [2.2, 4.12, 28.92], [2.2, 1.63, 28.89], [2.2, 6.59, 28.87], [4.48, 4.12, 26.68], [2.2, 5.34, 26.53], [2.2, 2.9, 26.68], [4.48, 0.4, 37.88], [4.48, 5.32, 38.06], [4.48, 2.93, 38.07], [4.48, 4.12, 35.66], [4.48, 1.64, 35.73], [4.48, 6.6, 35.73], [4.48, 0.4, 33.43], [4.48, 5.35, 33.43], [4.48, 2.89, 33.43], [4.48, 4.12, 31.16], [4.48, 1.64, 31.16], [4.48, 6.6, 31.16], [4.48, 0.4, 28.92], [4.48, 5.36, 28.85], [4.48, 2.89, 28.85], [2.2, 0.41, 26.66], [4.48, 1.62, 26.57], [4.48, 6.64, 26.56]], "relaxed_positions_A": [[0.0, 6.94, 7.59], [4.55, 4.42, 6.73], [2.28, 3.75, 8.15], [2.28, 0.88, 8.29], [2.28, 7.42, 10.95], [2.28, 4.64, 10.86], [0.0, 3.74, 12.2], [0.0, 0.95, 12.2], [4.55, 0.02, 14.83], [4.55, 4.66, 14.83], [2.28, 3.74, 16.15], [2.28, 0.95, 16.15], [2.28, 0.02, 18.78], [2.28, 4.66, 18.78], [-0.0, 3.77, 20.12], [4.55, 0.98, 20.03], [4.52, 7.48, 22.64], [-0.0, 4.71, 22.78], [2.27, 3.76, 24.06], [2.24, 0.95, 23.87], [2.21, 4.11, 37.93], [2.21, 1.59, 38.11], [2.21, 6.64, 38.12], [2.21, 0.39, 35.71], [2.21, 5.35, 35.78], [2.21, 2.87, 35.78], [2.21, 4.11, 33.48], [2.21, 1.62, 33.48], [2.21, 6.59, 33.48], [2.21, 0.39, 31.19], [2.21, 5.35, 31.2], [2.21, 2.87, 31.19], [2.21, 4.11, 28.93], [2.21, 1.62, 28.9], [2.21, 6.59, 28.9], [4.49, 4.11, 26.67], [2.21, 5.33, 26.6], [2.21, 2.9, 26.66], [4.49, 0.39, 37.93], [4.49, 5.3, 38.11], [4.49, 2.92, 38.12], [4.49, 4.11, 35.71], [4.49, 1.63, 35.78], [4.49, 6.59, 35.78], [4.49, 0.39, 33.48], [4.49, 5.34, 33.48], [4.49, 2.88, 33.48], [4.49, 4.11, 31.18], [4.49, 1.63, 31.2], [4.49, 6.59, 31.19], [4.49, 0.39, 28.92], [4.49, 5.34, 28.87], [4.49, 2.88, 28.87], [2.21, 0.39, 26.68], [4.49, 1.58, 26.58], [4.49, 6.63, 26.6]], "largest_force_eV_per_A": 0.03}, "run_times": ["structure search with the learned potential PET-MAD and D3 (56 atoms): 141 s on 16 vCPUs (AMD EPYC).", "r²SCAN+rVV10 potentials and edges of a bulk crystal in our DFT code (4 atoms): 13 s on 16 vCPUs (AMD EPYC).", "HSE06 band edges of a bulk crystal in our DFT code (4 atoms): 11 s on 16 vCPUs (AMD EPYC).", "r²SCAN+rVV10 relaxation of a slab in our DFT code, 3 runs (20 to 56 atoms): 17 to 193 s each on 16 vCPUs (AMD EPYC, Intel Xeon).", "r²SCAN+rVV10 single point of a slab in our DFT code, 3 runs (20 to 56 atoms): 20 to 232 s each on 16 vCPUs (AMD EPYC, Intel Xeon)."]}